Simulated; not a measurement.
{"formula": "Ba7Al4Si9", "space_group": "Fmm2", "property": "orbital make-up of the electronic states", "method": {"name": "r²SCAN, with Löwdin's projections of the states", "program": "our DFT code", "known_error": "In our tests on 61 crystals, our DFT code and VASP agreed within 0.05 eV on a centre and 1 point on a share nine times in ten, but another choice of orbitals often changes a share by 10 to 60% of itself, and typically moves a centre by 0.1 eV, or by 0.3 for an early metal's d and 0.7 for a metal's p."}, "notes": ["Our DFT code projects the states on free atoms' orbitals, made orthogonal by Löwdin's method, and our own script averages over energy, so counts and shares are approximate.", "A shell's centre is the mean energy of the middle 80% of its filled states, over all its element's atoms, and its marks are the means around their 10% and 90% points. Its count includes its share of the bonds, so a formally empty shell has one too.", "Energies are from the Fermi level, and states are counted down to −17 eV. A shell may have gaps between its marks, so its centre is a mean and needn't be a level. Weight in a distant band can pull a mark far out, and the centre too.", "Densities of states are of both spins, and are converged to about 5%, except beside narrow peaks and in dips. Those at the Fermi level are averaged over about 0.1 eV, so beside a steep edge they take in its tail.", "The rest of the states lies in shells that aren't named, such as most elements' outer s, or in no orbital, as between the atoms. Most metals' empty p shells aren't projected on, so their neighbours' counts and shares take in part of that weight.", "The empty d shell of Ba is projected on for the shares, and not for the counts.", "The d shell of Ba is wide enough to take in part of the neighbours' states, so its weight at the Fermi level can be too high.", "These states are calculated without spin–orbit coupling, which would split Ba 5p."], "structure": {"cell": {"a": 10.437, "b": 25.491, "c": 8.472}, "sites": [["Ba", "4a", 0, 0, 0], ["Ba", "8b", 0.25, 0.25, 0.0774], ["Ba", "16e", 0.2248, 0.1015, 0.3308], ["Al", "8c", 0, 0.0631, 0.625], ["Al", "8c", 0, 0.2016, 0.8322], ["Si", "4a", 0, 0, 0.3968], ["Si", "8c", 0, 0.1487, 0.0748], ["Si", "8c", 0, 0.1576, 0.5749], ["Si", "8c", 0, 0.2019, 0.3183], ["Si", "8d", 0.1799, 0, 0.5967]], "relaxed_in": "r²SCAN", "starting_structure": "a guess, made by putting other elements into another crystal's structure, and relaxing or resizing it with learned potentials"}, "values": {"filled_shells": {"Ba 5p": {"electrons_per_atom": 6.0, "centre_eV": -13.84, "lower_mark_eV": -14.2, "upper_mark_eV": -13.3}, "Al 3p": {"electrons_per_atom": 2.4, "centre_eV": -3.55, "lower_mark_eV": -9.8, "upper_mark_eV": -0.9}, "Si 3p": {"electrons_per_atom": 3.4, "centre_eV": -2.59, "lower_mark_eV": -6.7, "upper_mark_eV": -0.9}}, "states_at_the_fermi_level_per_eV_per_atom": 0.32, "mean_states_per_eV_per_atom_in_ranges_from_the_fermi_level": {"−1.5 to 0 eV": 0.41, "−0.3 to 0 eV": 0.31, "0 to 0.3 eV": 0.3, "0 to 1.5 eV": 0.41}, "shares_at_the_fermi_level_percent": {"Ba 5d": 54, "Si 3p": 24, "Al 3p": 11, "the rest": 11}, "states_at_the_fermi_level_per_eV_per_atom_of_its_element": {"Ba 5d": 0.48, "Al 3p": 0.18, "Si 3p": 0.17}}, "ground_state": {"method": "r²SCAN", "program": "our DFT code", "energy_above_hull_meV_per_atom": 2, "magnetic_order": "none"}, "notes_on_the_results": {"notes": ["Within 1.5 eV of the Fermi level the density of states, per eV and atom and averaged over about 0.1 eV, is highest (0.68) at −1.35 eV. Within 1.5 eV of the Fermi level it is lowest (0.25) at −0.35 eV."]}, "run_times": {"this_property": ["Our DFT code, r²SCAN single point with density of states, 2 runs (20 atoms, 6×6×6 k-mesh, 11×11×11 k-mesh for the density of states): 2.9 to 3.0 min each on 16 vCPUs (AMD EPYC).", "Of these, the runs added for the analysis of the shells (methods run: r²SCAN) used 47 vCPU-minutes.", "Of these, the runs added for the analysis of the Fermi level (methods run: r²SCAN) used 46 vCPU-minutes.", "A calculation may also rest on runs that weren't added for it."]}}